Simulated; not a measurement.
{"material": "P4/mbm Hf₃Ge₂(110) on Cmcm Al₂TiO₅(010)", "family": "metals on semiconductors and insulators", "design": {"substrate": "Al2TiO5", "film": "Hf3Ge2", "fit": 1}, "method": "One abrupt interface between two stoichiometric slabs in vacuum, at 0 K, with the film strained to the substrate. Indices are on the axes of each space group's standard setting. Each crystal was relaxed beforehand in r²SCAN+rVV10 in VASP. The learned potential PET-MAD ranked its faces and endings, and with D3 chose the arrangement, and but for magnetic metals and some other magnets set the film's thinning and inner displacements and each slab's far face, which DFT holds as they are. r²SCAN+rVV10 in our DFT code (PAW, 480 eV, dipole correction) relaxed up to 6 Å on each side of the interface, and the same atoms of each slab alone, for up to three pairs of endings. The values are those of the pair with the highest work of separation less the cost of its two cuts, which is the potential's less what the bare slabs gain in DFT. Band edges are those of the unstrained bulk crystals in HSE06, plus any spin–orbit shift from r²SCAN in VASP, lined up by the atoms' potentials in each slab's middle, and followed to the interface along any field there.", "check_against_measurements": {"summary": "The barriers were compared with published measurements on 249 pairs, whatever face was measured and with a pair's two barriers related by its measured gap, and were 0.45 eV off for electrons and 0.53 for holes (root mean square), with the largest misses on wide gaps. Their differences between two substrates under one metal beat predicting none, though for electrons only narrowly without the gaps of over 5 eV, but those between two metals on one substrate didn't: they were 0.44 eV off against 0.38, though 70% of those measured at 0.2 eV or more had the right sign. The works were compared with those of 62 pairs, mostly from liquid drops on ceramics or glass and then raised by 28% (the median by which the solid metals' calculated surface energies exceed their liquids' measured surface tensions), and were 0.76 J/m² too high on average, most of all on nitrides, SiC and diamond, and their differences were worse than predicting none (1.04 against 0.54 J/m²). The dipole is unchecked. Where two metals' barriers were calculated to differ by 0.65 eV or more, the measured difference was typically a third of that, so a ranking of metals is the calculation's, and may not hold in real contacts. The 25 electron barriers that were calculated at 0.6 eV or less, with 1.5 eV or more for holes, were 0.5 eV too low on average. About a fifth of the library was added after this comparison: most of its magnets, ordered alloys and semimetals, every crystal of over 24 atoms, and those with Pr, Nd or a noble gas. Eleven electron barriers with those metals, seven of them Cr's, were then 0.77 eV off, or 0.43 without Cr on BN, which was 2.2 eV too low. Three more were stopped unfinished.", "properties": {"electron barrier": {"bar": "missed, with an error in a change of substrate of 0.63 eV, against a bar of 0.40 and 1.31 for predicting no change", "least_change_taken_as_resolved": "0.65 eV"}, "hole barrier": {"bar": "missed, with an error in a change of substrate of 0.80 eV, against a bar of 0.40 and 1.71 for predicting no change", "least_change_taken_as_resolved": "0.8 eV"}}, "failed": {"a barrier's change between two metals on one substrate": "an error of 0.44 eV, against a bar of 0.40 and 0.38 for predicting no change", "work of separation": "an error in a change of 1.04 J/m², against a bar of 0.45 and 0.54 for predicting no change"}}, "known_limit": "Against measurements of liquid metals on crystals with a gap, this method's works of separation did worse than predicting no change. They are those of ideal, clean faces, and can be many times the measured ones, above all on diamond, SiC and nitrides. Our DFT code often warns that a k-mesh, which is shifted off Γ, lacks the crystal's symmetry. For 107 bulk crystals with that warning, the HSE06 gaps were within 0.1 eV of VASP's. Its effect on the slabs is untested.", "warnings": ["Nothing tests how far the two crystals would react in time, or whether this interface could be grown. Other faces, endings or oxygen contents can give very different values."], "caution": "Some of these results are doubtful; see the notes after them.", "substrate": {"formula": "Al2TiO5", "space_group": "Cmcm", "lattice_lengths_A": [3.59, 9.327, 9.641], "face": "(010)", "cells_in_the_ending": 1, "outer_planes_before_relaxing": "O₂, Al₂ at 0.9 Å, TiO₂ at 1.3 Å, O₂ at 1.9 Å", "on_the_relaxed_bare_face": "each element's outermost atom lies at a depth of 0.0 Å for O, 1.0 Å for Ti and 1.1 Å for Al", "hse06_gap_eV": 4.72, "r2scan_rvv10_gap_without_spin_orbit_coupling_eV": 3.43, "spin_orbit_coupling_included": false, "bare_ionisation_energy_eV": 9.01, "bare_electron_affinity_eV": 4.29}, "film": {"formula": "Hf3Ge2", "space_group": "P4/mbm", "lattice_lengths_A": [7.088, 7.088, 3.684], "face": "(110)", "cells_in_the_ending": 1, "outer_planes_before_relaxing": "Ge, Hf at 0.4 Å, Hf₂ at 1.2 Å, Hf at 2.0 Å", "on_the_relaxed_bare_face": "each element's outermost atom lies at a depth of 0.0 Å for Ge and 0.5 Å for Hf", "note": "The lattice lengths are the unstrained crystal's, and the bare levels the strained film's.", "bare_work_function_eV": 4.41}, "fit": "1 cell of Hf₃Ge₂(110) on 1 of Al₂TiO₅(010), with [001] along [100], in 34.6 Å² and 94 atoms; the film is strained by −2.5% and −3.8% in the plane and +3.1% along its normal", "values": {"electron_barrier_eV": 0.44, "hole_barrier_eV": 4.28, "work_of_separation_J_per_m2": 2.63, "shortest_distance_across_A": 2.2, "interface_dipole_eV": -0.33}, "standard_errors": {"electron_barrier_eV": 0.2, "hole_barrier_eV": 0.2, "interface_dipole_eV": 0.2}, "definitions": {"electron_barrier_eV": "The substrate's conduction edge less the Fermi level.", "hole_barrier_eV": "The Fermi level less the substrate's valence edge.", "work_of_separation_J_per_m2": "The energy to part the interface into two relaxed slabs, with the film still strained.", "shortest_distance_across_A": "The shortest distance between an atom of the substrate and one of the film.", "interface_dipole_eV": "How far joining raises the film's levels against the substrate's, from where a common vacuum level puts them.", "standard_errors": "Rough allowances for tied endings, a field in a slab, charge in r²SCAN's bands or a semimetal's gap on the k-mesh. They aren't statistical, and leave out the method's own error."}, "search": ["the learned potential PET-MAD, with D3's dispersion, relaxed 30 placings of 3 pairs of endings, and has a work of separation of 2.74 J/m² for this one", "Al₂TiO₅ ends, before relaxing and in one cell of its face, in O₂, Al₂ at 0.9 Å, TiO₂ at 1.3 Å, O₂ at 1.9 Å", "Hf₃Ge₂ ends, before relaxing and in one cell of its face, in Ge, Hf at 0.4 Å, Hf₂ at 1.2 Å, Hf at 2.0 Å"], "other_endings": ["in the same DFT with Hf₃Ge₂ ending in Hf₂Ge₂, Ge at 1.3 Å, Hf at 1.7 Å, Hf₂ at 2.5 Å, which ranks 0.83 J/m² behind: electron barrier 0.46 eV, hole barrier 4.26 eV, dipole −0.36 eV and work of separation 1.82 J/m², with a bare work function of 4.40 eV for Hf₃Ge₂ and Hf–O nearest across (its joined cell's furthest atom, of Ge, moved 0.12 Å; less sure, for charge in r²SCAN's own bands)", "in the same DFT with Hf₃Ge₂ ending in HfGe, Ge at 1.3 Å, Hf at 1.7 Å, Hf₂ at 2.5 Å (the cut goes through a plane of Hf₂Ge₂, and leaves it partly filled, with HfGe), which ranks 1.29 J/m² behind: electron barrier 0.42 eV, hole barrier 4.30 eV, dipole −0.40 eV and work of separation 1.30 J/m², with a bare work function of 4.31 eV for Hf₃Ge₂ and Hf–O nearest across (its joined cell's furthest atom, of Ti, moved 0.21 Å; less sure, for charge in r²SCAN's own bands)"], "bonding": "shortest distance across 2.20 Å (Hf–O, the film's atom first); contacts within 1.17 times their covalent radii and 0.7 Å of both atoms' shortest: Hf–O 17.3 per nm² at 2.20–2.49 Å, Ge–Al 5.8 per nm² at 2.61–2.62 Å, Hf–Ti 2.9 per nm² at 3.18 Å", "structure": {"cell_A": [[3.59, 0.0, 0.0], [0.0, 9.641, 0.0], [0.0, 0.0, 46.08]], "symbols": "O O Al Al Ti O O O O O O Ti Al Al O O O O Al Al Ti O O O O O O Ti Al Al O O O O Al Al Ti O O O O O O Ti Al Al O O O O Al Al Ti O O O O O O Ti Al Al O O Hf Hf Ge Ge Ge Hf Hf Hf Hf Ge Hf Hf Ge Ge Ge Hf Hf Hf Hf Ge Hf Hf Ge Ge Ge Hf Hf Hf Hf Ge", "substrate_atoms": 64, "positions_from_the_learned_potential_A": [[3.59, 3.85, 6.55], [3.59, 0.97, 6.55], [3.59, 9.21, 7.63], [3.59, 5.26, 7.62], [3.59, 2.41, 7.57], [1.79, 5.52, 7.82], [1.79, 8.95, 7.82], [3.59, 7.23, 8.27], [1.79, 2.41, 8.51], [3.59, 4.2, 9.13], [3.59, 0.62, 9.13], [1.79, 7.23, 9.09], [1.79, 0.65, 9.5], [1.79, 4.17, 9.5], [1.79, 5.93, 10.36], [1.79, 8.53, 10.37], [1.79, 3.68, 11.24], [1.79, 1.14, 11.24], [1.8, 9.1, 12.11], [1.8, 5.36, 12.11], [1.8, 2.41, 12.53], [0.0, 5.46, 12.55], [0.0, 9.0, 12.55], [1.8, 7.23, 12.99], [0.0, 2.41, 13.28], [1.8, 4.18, 13.72], [1.8, 0.64, 13.72], [0.0, 7.23, 13.74], [0.0, 0.54, 14.16], [0.0, 4.28, 14.16], [0.0, 5.95, 15.05], [0.0, 8.51, 15.05], [3.59, 3.69, 15.88], [3.59, 1.13, 15.88], [3.59, 9.1, 16.78], [3.59, 5.36, 16.78], [0.0, 2.41, 17.19], [1.8, 5.46, 17.21], [1.8, 9.0, 17.21], [0.0, 7.23, 17.65], [1.8, 2.41, 17.94], [3.59, 4.18, 18.38], [3.59, 0.64, 18.38], [1.8, 7.23, 18.4], [1.8, 0.54, 18.82], [1.8, 4.28, 18.82], [1.8, 5.95, 19.73], [1.79, 8.51, 19.73], [1.79, 3.73, 20.57], [1.79, 1.09, 20.57], [1.8, 9.06, 21.45], [1.8, 5.4, 21.45], [1.79, 2.41, 21.77], [0.0, 5.47, 21.99], [0.0, 9.0, 21.99], [1.8, 7.23, 22.3], [0.0, 2.41, 22.48], [1.79, 4.18, 23.11], [1.79, 0.64, 23.11], [0.01, 7.23, 23.08], [3.59, 0.62, 23.48], [3.59, 4.2, 23.48], [3.57, 5.91, 24.62], [3.57, 8.56, 24.62], [1.76, 5.51, 39.26], [1.76, 8.94, 39.26], [3.55, 3.64, 39.53], [3.55, 1.18, 39.53], [3.55, 7.23, 38.21], [1.76, 2.41, 37.81], [3.55, 9.63, 36.87], [3.55, 4.83, 36.87], [1.76, 7.23, 36.09], [3.56, 2.41, 35.7], [1.76, 0.79, 34.32], [1.76, 4.03, 34.32], [3.56, 8.48, 34.32], [3.55, 5.98, 34.32], [3.56, 2.41, 32.96], [1.76, 7.23, 32.56], [3.55, 4.82, 31.73], [3.56, 0.0, 31.73], [1.76, 2.41, 30.91], [3.55, 7.23, 30.51], [1.76, 5.63, 29.13], [1.76, 8.83, 29.13], [3.56, 3.69, 29.18], [3.56, 1.13, 29.18], [3.55, 7.23, 27.77], [1.76, 2.41, 27.55], [3.56, 0.01, 26.53], [3.55, 4.81, 26.53], [1.74, 7.23, 25.73], [3.56, 2.41, 25.42]], "relaxed_positions_A": [[3.59, 3.85, 6.55], [3.59, 0.97, 6.55], [3.59, 9.21, 7.63], [3.59, 5.26, 7.62], [3.59, 2.41, 7.57], [1.79, 5.52, 7.82], [1.79, 8.95, 7.82], [3.59, 7.23, 8.27], [1.79, 2.41, 8.51], [3.59, 4.2, 9.13], [3.59, 0.62, 9.13], [1.79, 7.23, 9.09], [1.79, 0.65, 9.5], [1.79, 4.17, 9.5], [1.79, 5.93, 10.36], [1.79, 8.53, 10.37], [1.79, 3.68, 11.24], [1.79, 1.14, 11.24], [1.8, 9.1, 12.11], [1.8, 5.36, 12.11], [1.8, 2.41, 12.53], [0.0, 5.46, 12.55], [0.0, 9.0, 12.55], [1.8, 7.23, 12.99], [0.0, 2.41, 13.28], [1.8, 4.18, 13.72], [1.8, 0.64, 13.72], [0.0, 7.23, 13.74], [0.0, 0.54, 14.16], [0.0, 4.28, 14.16], [0.0, 5.95, 15.05], [0.0, 8.51, 15.05], [3.59, 3.69, 15.88], [3.59, 1.13, 15.88], [3.59, 9.1, 16.78], [3.59, 5.36, 16.78], [0.0, 2.41, 17.19], [1.8, 5.46, 17.21], [1.8, 9.0, 17.21], [0.0, 7.23, 17.65], [1.8, 2.41, 17.94], [3.59, 4.18, 18.38], [3.59, 0.64, 18.38], [1.8, 7.23, 18.4], [1.8, 0.54, 18.82], [1.8, 4.28, 18.82], [1.79, 5.95, 19.73], [1.79, 8.51, 19.73], [1.79, 3.72, 20.55], [1.79, 1.1, 20.55], [1.79, 9.07, 21.46], [1.79, 5.39, 21.46], [1.79, 2.41, 21.79], [-0.01, 5.47, 21.96], [-0.01, 8.99, 21.96], [1.79, 7.23, 22.31], [-0.01, 2.41, 22.46], [1.79, 4.2, 23.08], [1.79, 0.62, 23.08], [-0.0, 7.23, 23.07], [3.58, 0.59, 23.5], [3.58, 4.23, 23.5], [3.58, 5.91, 24.61], [3.58, 8.55, 24.61], [1.77, 5.51, 39.23], [1.78, 8.94, 39.23], [3.57, 3.64, 39.5], [3.57, 1.18, 39.5], [3.57, 7.23, 38.18], [1.78, 2.41, 37.78], [3.57, 9.63, 36.84], [3.57, 4.83, 36.84], [1.78, 7.23, 36.06], [3.57, 2.41, 35.67], [1.78, 0.79, 34.29], [1.78, 4.03, 34.29], [3.58, 8.48, 34.29], [3.57, 5.98, 34.29], [3.57, 2.41, 32.93], [1.78, 7.23, 32.53], [3.57, 4.82, 31.7], [3.58, 0.0, 31.7], [1.78, 2.41, 30.88], [3.57, 7.23, 30.47], [1.78, 5.62, 29.08], [1.78, 8.84, 29.08], [3.57, 3.68, 29.14], [3.57, 1.14, 29.14], [3.57, 7.23, 27.74], [1.78, 2.41, 27.49], [3.57, 0.01, 26.51], [3.57, 4.81, 26.51], [1.78, 7.23, 25.71], [3.58, 2.41, 25.38]], "largest_force_eV_per_A": 0.077}, "notes_on_the_results": {"warnings": ["The Fermi level has reached r²SCAN's own conduction band, whose carriers hold it back, so the barriers are less sure. The edges are read just behind the relaxed atoms."]}, "run_times": ["structure search with the learned potential PET-MAD and D3 (94 atoms): 278 s on 16 vCPUs (AMD EPYC).", "r²SCAN+rVV10 potentials and edges of a bulk crystal in our DFT code (16 atoms): 7 s on 16 vCPUs (AMD EPYC).", "HSE06 band edges of a bulk crystal in our DFT code (16 atoms): 11 s on 16 vCPUs (AMD EPYC).", "r²SCAN+rVV10 relaxation of a slab in our DFT code, 7 runs (30 to 94 atoms): 52 to 1,002 s each on 16 vCPUs (Intel Xeon).", "r²SCAN+rVV10 single point of a slab in our DFT code, 7 runs (30 to 94 atoms): 45 to 442 s each on 16 vCPUs (AMD EPYC, Intel Xeon)."]}